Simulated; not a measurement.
{"material": "amorphous Si₈₇La₁₃ oxide", "family": "silicate, aluminate and oxynitride glasses", "design": {"Al": 0, "Mg": 0, "Sr": 0, "La": 13, "Y": 0, "Sc": 0, "Ta": 0, "Ti": 0, "nitrogen": 0}, "nominal_atomic_percent": {"Si": 29.64, "La": 4.43, "O": 65.93}, "method": "One small cell of this glass, which a learned potential quenched from the melt. r²SCAN in the DFT code relaxed the atoms without spin, in a cell whose volume the potential had set, and HSE06 was run on the result. A gap lies between a cell's highest filled and lowest empty levels at Γ, so tail and defect states count. The formation energy is from the elements' crystals and O₂ and N₂ molecules, with no correction. The quench is many orders of magnitude faster than any real melt's, and the glass has no hydrogen or pores, so a deposited film may be denser or lighter. This composition may crystallise or unmix when it is really melted.", "check_against_measurements": "None of these values has been checked against measurements.", "atoms_in_the_cell": {"La": 4, "O": 54, "Si": 24}, "shows_crystalline_order": false, "formation_energy_ev_per_atom": -3.042, "r2scan_gap_ev": 4.812, "hse06_gap_ev": 6.007, "relaxation": {"converged": true, "steps": 6, "energy_change_ev": -0.101, "largest_force_left_ev_per_angstrom": 0.066}, "structure_from_the_learned_potential": {"cubic_cell_side_angstrom": 10.777, "positions_angstrom": {"La": [[5.39, 8.43, 2.081], [7.848, 4.683, 6.993], [8.799, 2.92, 2.555], [8.178, 5.44, 10.461]], "O": [[4.73, 7.433, 7.692], [6.229, 5.195, 5.627], [5.307, 0.96, 10.728], [10.243, 5.846, 6.3], [7.173, 4.247, 1.613], [0.651, 9.775, 9.808], [7.891, 1.561, 0.237], [7.545, 0.688, 8.522], [1.278, 0.258, 2.52], [2.612, 9.081, 8.114], [0.904, 7.625, 0.564], [6.375, 5.571, 8.832], [9.496, 0.898, 2.957], [4.241, 4.805, 7.585], [1.019, 7.905, 5.615], [5.41, 5.752, 3.154], [7.989, 3.365, 9.041], [1.245, 2.839, 2.049], [8.399, 8.967, 7.873], [10.163, 9.668, 1.337], [5.154, 3.342, 4.033], [9.905, 1.629, 9.035], [5.712, 9.03, 4.212], [9.424, 8.088, 10.169], [3.189, 6.597, 1.365], [0.659, 4.302, 4.614], [0.988, 5.501, 2.155], [8.75, 6.359, 8.401], [1.561, 1.878, 4.507], [10.111, 4.069, 0.735], [4.98, 9.655, 9.101], [0.078, 7.775, 7.993], [3.63, 5.304, 5.067], [8.854, 4.438, 4.5], [9.458, 0.319, 6.789], [5.204, 0.814, 4.663], [3.865, 6.11, 9.733], [10.704, 2.572, 6.574], [2.356, 3.466, 6.447], [1.666, 7.873, 3.095], [1.156, 0.53, 7.753], [10.199, 6.728, 3.903], [6.398, 6.554, 0.92], [6.258, 1.662, 2.345], [7.035, 10.396, 6.12], [1.957, 5.994, 7.117], [2.922, 0.394, 9.692], [4.629, 4.486, 0.943], [4.53, 9.775, 6.474], [2.076, 4.472, 0.095], [10.456, 9.399, 3.902], [3.939, 9.585, 0.792], [6.843, 10.034, 1.305], [3.562, 1.663, 2.753]], "Si": [[9.323, 7.841, 8.547], [6.579, 0.777, 0.95], [10.522, 1.267, 7.558], [4.228, 8.967, 7.831], [10.516, 10.483, 2.691], [3.041, 4.925, 6.543], [5.028, 1.844, 3.449], [5.898, 5.212, 1.692], [1.949, 1.661, 2.935], [3.431, 5.362, 0.29], [1.116, 3.025, 5.538], [10.707, 8.832, 0.1], [8.311, 1.83, 9.422], [4.887, 6.008, 8.475], [0.672, 6.887, 6.804], [0.885, 4.182, 1.192], [1.662, 6.932, 1.801], [5.123, 4.899, 4.528], [0.422, 8.01, 4.137], [1.833, 10.315, 8.848], [10.164, 5.321, 4.729], [4.288, 10.519, 10.325], [8.065, 10.464, 7.333], [5.626, 10.153, 5.336]]}}, "structure_relaxed_by_dft": {"cubic_cell_side_angstrom": 10.777, "positions_angstrom": {"La": [[5.433, 8.452, 2.066], [7.819, 4.734, 6.984], [8.748, 2.92, 2.592], [8.13, 5.417, 10.466]], "O": [[4.703, 7.433, 7.7], [6.212, 5.18, 5.609], [5.338, 0.973, 10.692], [10.234, 5.862, 6.303], [7.149, 4.24, 1.597], [0.673, 9.793, 9.819], [7.909, 1.577, 0.227], [7.548, 0.715, 8.512], [1.298, 0.253, 2.517], [2.626, 9.106, 8.124], [0.886, 7.628, 0.58], [6.353, 5.579, 8.802], [9.543, 0.927, 2.992], [4.239, 4.81, 7.558], [1.01, 7.92, 5.611], [5.408, 5.744, 3.143], [7.995, 3.385, 9.031], [1.265, 2.844, 2.075], [8.391, 8.977, 7.894], [10.16, 9.696, 1.337], [5.206, 3.322, 4.009], [9.904, 1.646, 9.027], [5.724, 9.019, 4.224], [9.436, 8.111, 10.173], [3.176, 6.582, 1.346], [0.629, 4.285, 4.629], [0.982, 5.499, 2.158], [8.74, 6.376, 8.417], [1.576, 1.874, 4.511], [10.082, 4.055, 0.818], [4.985, 9.654, 9.112], [0.071, 7.773, 7.999], [3.624, 5.255, 5.036], [8.831, 4.456, 4.529], [9.471, 0.299, 6.804], [5.23, 0.803, 4.661], [3.853, 6.074, 9.735], [10.7, 2.54, 6.56], [2.338, 3.467, 6.461], [1.671, 7.869, 3.092], [1.17, 0.537, 7.763], [10.211, 6.718, 3.901], [6.351, 6.516, 0.869], [6.264, 1.63, 2.325], [7.038, 10.397, 6.13], [1.97, 6.009, 7.083], [2.938, 0.408, 9.704], [4.597, 4.458, 0.954], [4.536, 9.779, 6.48], [2.039, 4.46, 0.1], [10.455, 9.398, 3.894], [3.982, 9.625, 0.821], [6.885, 10.038, 1.272], [3.574, 1.648, 2.761]], "Si": [[9.322, 7.851, 8.56], [6.598, 0.77, 0.917], [10.526, 1.255, 7.567], [4.235, 8.977, 7.842], [10.532, 10.501, 2.695], [3.037, 4.917, 6.519], [5.046, 1.82, 3.433], [5.865, 5.198, 1.675], [1.965, 1.656, 2.944], [3.408, 5.332, 0.288], [1.108, 3.014, 5.539], [10.717, 8.85, 0.11], [8.311, 1.852, 9.415], [4.86, 6.006, 8.469], [0.667, 6.895, 6.798], [0.868, 4.169, 1.22], [1.663, 6.922, 1.799], [5.123, 4.877, 4.503], [0.425, 8.009, 4.124], [1.856, 10.336, 8.859], [10.151, 5.322, 4.741], [4.306, 10.534, 10.333], [8.064, 10.471, 7.341], [5.633, 10.137, 5.335]]}}, "run_times": ["a learned potential's quench at 7 K/ps in LAMMPS, 4 melts to a run, 4 runs (399 to 402 atoms): 6,590 to 6,943 s each on 4 vCPUs (AMD EPYC).", "a learned potential's quench of 6 small cells in LAMMPS (82 atoms): 232 s on 4 vCPUs (AMD EPYC).", "r²SCAN relaxation, 6 runs (80 to 82 atoms): 36 to 86 s each on 16 vCPUs (Intel Xeon).", "r²SCAN single point, 6 runs (80 to 82 atoms): 8 to 12 s each on 16 vCPUs (Intel Xeon).", "HSE06 single point, 6 runs (80 to 82 atoms): 23 to 28 s each on 16 vCPUs (Intel Xeon)."]}